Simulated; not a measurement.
{"series": "Competing phases: a (100) superlattice of anatase TiO₂ and another oxide, with 2 and 2 planes of cations in turn, stress-free", "what_changes": "that oxide", "about": "These values are gathered from the members' own records, and the series may have further members that aren't given here. A pair of members is compared in the methods that have both. The methods disagree on it if two put it in opposite orders, each by more than any stated margin, and it's otherwise too close to tell if one is within that margin. Signs are counted likewise. A percentage is null where the mean size is within the margin. Agreement between methods doesn't show that they're right.", "quantities": [{"quantity": "its energy over the compounds into which it could split, in meV per formula unit", "methods_and_checks": ["DFT in VASP at 0 K, in small ordered cells, from structures that the learned potential PET-MAD proposed. Each functional has its own relaxations, but for HSE06, which is on the r²SCAN+rVV10 structures. For such cells it has no check against measurements."], "members": [{"member": "GeO₂", "r²SCAN+rVV10": 186.5, "PBEsol": 134.4, "LDA": 162.7, "HSE06": 143.7}, {"member": "SnO₂", "r²SCAN+rVV10": 224.3, "PBEsol": 182.7, "LDA": 213.1, "HSE06": 172.2}], "agreement": {"margin": 1.5, "all methods": {"on_each_member's_sign": {"agree": 2, "disagree": 0}, "on_each_pair's_order": {"agree": 1, "disagree": 0}}, "PBEsol against r²SCAN+rVV10": {"on_each_member's_sign": {"agree": 2, "disagree": 0}, "on_each_pair's_order": {"agree": 1, "disagree": 0}, "mean_difference": -46.9, "mean_absolute_difference_as_percent_of_the_mean_size": 22.8, "mean_absolute_difference_in_changes_between_members_as_percent_of_their_mean_size": 27.8}, "LDA against r²SCAN+rVV10": {"on_each_member's_sign": {"agree": 2, "disagree": 0}, "on_each_pair's_order": {"agree": 1, "disagree": 0}, "mean_difference": -17.5, "mean_absolute_difference_as_percent_of_the_mean_size": 8.5, "mean_absolute_difference_in_changes_between_members_as_percent_of_their_mean_size": 33.3}, "HSE06 against r²SCAN+rVV10": {"on_each_member's_sign": {"agree": 2, "disagree": 0}, "on_each_pair's_order": {"agree": 1, "disagree": 0}, "mean_difference": -47.5, "mean_absolute_difference_as_percent_of_the_mean_size": 23.1, "mean_absolute_difference_in_changes_between_members_as_percent_of_their_mean_size": 24.6}}}]}